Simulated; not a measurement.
{"what": "One Ar atom of 75 eV hits bare monoclinic HfO₂(-111), along the normal, as an ion from a plasma would", "aimed_at": "a point 0.1 Å from the middle of the widest gap between the top atoms", "series": "Other records change one of the energy, the projectile, the angle, the aim and the surface.", "method": "Born–Oppenheimer dynamics on r²SCAN forces from plane-wave PAW DFT in VASP, at a cutoff of 400 eV, with the PAW files O_GW_new, Hf_sv_GW and Ar_GW, the Γ point, Gaussian smearing of 0.08 eV and no dipole correction. Our script moved the atoms by velocity Verlet, with a varying time step. The slab was relaxed in r²SCAN, to forces of 0.03 eV/Å, and starts at rest, with no thermal or zero-point motion. The Ar arrives as a neutral atom with 75 eV far from the surface, and stands for an ion that has been neutralised on its way in. The atoms at the slab's back are on weak springs, with friction and a mass of at least 16 daltons, so that they take up the shock as a deep solid would. Atoms over 4.6 Å to the side of the first contact have a weaker friction, which takes up what would have spread sideways, unless the projectile has touched them or they're off their sites. Spin-polarised states are tried as atoms come loose. They're also tried every 70 steps while a bond is broken. If a trial's state is lower, and the atom or group that gains the moment is loose, that gets the difference back as motion, having been pulled back by too high a state. Otherwise the difference is lost. Whatever comes clear of the slab is taken out of the cell, and its energy is corrected for the rest of its way by calculating it and the slab apart. The run ends 60 fs after the last atom had 1 eV or was on its way out, or at a limit of time or steps. It goes on for up to 510 fs after the hardest collision while a halogen, or a projectile heavier than He, is driven in and most of the energy is potential, since it may then rebound. If a bond has changed, an atom other than H is over 2 Å from its place, or the slab has gained or lost an atom, it's then relaxed with its back held, which is a sudden quench.", "surface": "The slab was cut from the bulk crystal, with 3 trilayers, of which the lowest is held. Its back is bare and relaxed. For this impact it was thickened by 3.2 Å of its crystal. The cell is Hf₄₈O₉₆, over 131 Å², and 12.0 Å thick. Here only 27 atoms count as its back, and the rest are free.", "known_errors": "This is one trajectory, and no yield or mean. The first collision changes smoothly with the aim and the energy, but what leaves and what damage stays can change wholly with a shift of a few tenths of an Å, as a real surface's vibrations would bring. The surface is undamaged, where one under a plasma is soon disordered. The electrons stay in their ground state, so an ion's neutralisation energy and any heating of the electrons are left out. Along the part of its path that lies no more than 1 Å outside the slab, Lindhard and Scharff's formula puts the projectile's loss to them at 4.7 eV (6% of its energy), which is only a rough guide for so slow an atom, and ignores the slab's gap, which should lessen it. The usual cells' sizes and frictions were tested with the learned potential NEP89 and a ZBL repulsion, on 780 impacts of Ar at 25 to 75 eV on 13 surfaces, against cells of about 800 to 1,500 atoms, which for the amorphous ones were wider but no deeper. The projectile's fate was the same in 97%, and the energy that it kept differed by a mean 0.4% of the impact's. Where either cell lost an atom off its top, both lost as many in about 70%. The counts of broken bonds differed by 28% of their mean. This sort of impact hasn't been checked against measurements.", "depths": "Depths count down from the host's top, which is the highest atom of its own elements in the slab at rest, outside any loose molecule, and are negative above that. Bonds are judged by distance.", "first_atoms_near_the_line_of_flight_in_r²SCAN": [{"atom": "O", "depth_Å": 1.97, "off_the_line_by_Å": 0.3, "bonded_to": "4 Hf", "its_shortest_bond_Å": 2.11, "Bader_charge_e": -1.35}, {"atom": "Hf", "depth_Å": 1.48, "off_the_line_by_Å": 1.78, "bonded_to": "6 O", "its_shortest_bond_Å": 2.05, "Bader_charge_e": 2.61}, {"atom": "Hf", "depth_Å": 4.08, "off_the_line_by_Å": 0.56, "bonded_to": "7 O", "its_shortest_bond_Å": 2.04, "Bader_charge_e": 2.65}, {"atom": "O", "depth_Å": 3.54, "off_the_line_by_Å": 1.81, "bonded_to": "4 Hf", "its_shortest_bond_Å": 2.09, "Bader_charge_e": -1.34}], "the_trajectory_in_r²SCAN": {"fs": 497, "steps": 248, "the_projectile's_greatest_depth_Å": 3.57, "its_closest_approaches_Å": {"Hf": 1.83, "O": 1.24}, "falls_to_a_lower_electronic_state": ["0.31 eV at 55 fs"], "greatest_kinetic_energy_of_one_of_the_slab's_atoms_eV": {"O": {"in_the_trajectory": 30.1, "from_a_head-on_collision_of_two_free_atoms": 61.26}, "Hf": {"in_the_trajectory": 10.15, "from_a_head-on_collision_of_two_free_atoms": 44.83}}, "where_the_energy_is_at_the_end_eV": {"the_motion_of_all_that_left": 0.0, "the_motion_of_all_that_stayed": 16.28, "potential_energy": 26.83, "taken_up_by_friction": 32.07, "lost_in_changes_of_electronic_state": 0.31, "lost_by_the_total's_error": -0.48}, "some_steps": {"columns": ["fs", "the projectile's depth, Å", "its kinetic energy, eV", "its nearest atom, Å", "the slab's kinetic energy, eV", "the potential energy, eV"], "rows": [[0.7, -2.57, 75.03, "O 3.46", 0.0, -0.04], [4.1, -1.92, 74.99, "O 3.01", 0.0, 0.0], [7.5, -1.27, 74.61, "O 2.64", 0.0, 0.38], [10.9, -0.62, 73.2, "O 2.41", 0.02, 1.77], [14.4, 0.03, 68.58, "O 1.98", 0.18, 6.19], [18.1, 0.67, 53.42, "O 1.43", 2.28, 19.27], [20.7, 1.05, 37.96, "O 1.25", 8.72, 28.34], [22.7, 1.3, 27.36, "O 1.26", 16.62, 30.9], [68.7, 3.52, 0.78, "O 2.12", 36.33, 36.83], [176.3, 2.3, 1.73, "Hf 2.55", 24.0, 40.05], [324.1, 3.02, 0.18, "Hf 2.43", 19.4, 34.44], [485.5, 2.31, 0.44, "O 2.40", 16.55, 26.71]]}}, "the_hardest_collision": {"about": "The step with the greatest force on the projectile, before anything had left. Its potential energy counts from the slab at rest and the projectile far away, and is a single point in each method on r²SCAN's structures.", "fs": 20.7, "depth_Å": 1.05, "nearest_atom": "O", "distance_Å": 1.25, "r²SCAN_force_eV_per_Å": 46.9, "the_projectile's_kinetic_energy_eV": 37.96, "potential_energy_eV": {"r²SCAN": 28.34, "r²SCAN+rVV10": 28.09, "PBEsol": 26.87, "RPBE": 29.21}, "the_methods'_spread": "2.34 eV, which is 3% of the impact's energy"}, "afterwards": {"about": "The slab was relaxed in r²SCAN to forces of 0.05 eV/Å, which can leave a few tenths of an eV of strain. The lasting energy is that of this slab over the untouched slab's and the free projectile's. The other methods' are single points on r²SCAN's structures.", "lasting_energy_eV (negative is downhill)": {"r²SCAN": 8.22, "r²SCAN+rVV10": 7.99, "PBEsol": 7.74, "RPBE": 8.5}, "methods_on_its_sign": "they agree", "starting_places_with_no_like_atom_within_1_Å": "2 O", "the_projectile's_place": "-0.02 -0.56 -2.28", "the_furthest_moves_of_over_1_Å": ["O from 0.19 -0.24 -1.97 to 2.94 -6.46 -2.44", "O from 3.10 -4.87 -2.50 to 3.03 -3.87 -2.79"]}, "starting_structure": {"about": "36 atoms at and beneath the first contact, relaxed in r²SCAN. All places are in Cartesian Å, with x and y from the aim, and z from the host's top. The line of flight crosses x = y = 0 at z = -0.90.", "cell": [[11.87, 0.0, 0.0], [-4.945, 11.033, 0.0], [0.0, 0.0, 26.0]], "r²SCAN_gap_on_these_k-points_eV": 4.42, "atoms": ["O -1.91 -1.31 0.00", "O 4.36 2.36 0.00", "O 1.03 -2.23 -0.44", "O -4.57 1.45 -0.44", "O 1.62 1.37 -0.56", "Hf -3.43 -0.44 -0.90", "Hf 2.84 3.23 -0.90", "Hf 2.18 -4.12 -0.90", "O -2.14 1.24 -0.96", "O 3.46 -2.44 -0.96", "O -1.36 3.56 -1.17", "O 4.25 -0.12 -1.17", "O -2.02 -3.80 -1.17", "Hf 2.23 -0.70 -1.18", "Hf -3.38 2.98 -1.18", "Hf -0.82 -2.13 -1.43", "Hf -0.23 1.77 -1.48", "O 0.19 -0.24 -1.97", "O 0.99 3.34 -2.18", "O 0.33 -4.01 -2.18", "O -2.50 -1.20 -2.50", "O 3.76 2.48 -2.50", "O 2.28 -1.05 -3.14", "O -3.32 2.62 -3.14", "O -0.62 1.70 -3.54", "O -0.48 -2.09 -3.76", "Hf 0.53 -0.17 -4.08", "O 1.80 1.45 -4.22", "Hf 0.69 3.29 -4.30", "Hf 0.03 -4.06 -4.30", "Hf -2.52 -1.64 -4.49", "O -3.64 0.18 -4.62", "Hf -2.38 1.76 -4.77", "Hf 3.23 -1.92 -4.77", "O -1.22 -0.07 -5.28", "O 1.55 -0.98 -5.65"]}, "run_times": ["r²SCAN relaxation in VASP (144 atoms): 2,528 s on 32 vCPUs (Intel Xeon).", "single points of a free atom or molecule in VASP, in several spin states (r²SCAN) (1 atoms): 32 s on 16 vCPUs (AMD EPYC).", "a leg of a r²SCAN trajectory in VASP, 7 runs (145 atoms): 2,488 to 7,887 s each on 32 vCPUs (AMD EPYC, Intel Xeon).", "single points in VASP (r²SCAN, r²SCAN+rVV10, PBEsol, RPBE), 3 runs (144 to 145 atoms): 705 to 869 s each on 32 vCPUs (AMD EPYC, Intel Xeon).", "single points of a free atom or molecule in VASP, in several spin states (r²SCAN, r²SCAN+rVV10, PBEsol, RPBE) (1 atoms): 54 s on 16 vCPUs (AMD EPYC).", "r²SCAN relaxation in VASP, after an impact (145 atoms): 3,301 s on 32 vCPUs (AMD EPYC).", "r²SCAN single point in VASP, with Bader's charges by critic2 (144 atoms): 340 s on 32 vCPUs (Intel Xeon)."]}